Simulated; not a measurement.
{"material": "P4/nmm PbBrF(001) on R-3m GaGeTe(0001)", "family": "junctions of semiconductors and insulators", "design": {"substrate": "GaGeTe", "film": "PbBrF", "fit": 1}, "method": "One abrupt interface between two stoichiometric slabs in vacuum, at 0 K, with the film strained to the substrate. Indices are on the axes of each space group's standard setting. Each crystal was relaxed beforehand in r²SCAN+rVV10 in VASP. The learned potential PET-MAD ranked its faces and endings, and with D3 chose the arrangement, and but for magnetic metals and some other magnets set the film's thinning and inner displacements and each slab's far face, which DFT holds as they are. r²SCAN+rVV10 in our DFT code (PAW, 480 eV, dipole correction) relaxed up to 6 Å on each side of the interface, and the same atoms of each slab alone, for up to three pairs of endings. The values are those of the pair with the highest work of separation less the cost of its two cuts, which is the potential's less what the bare slabs gain in DFT. Band edges are those of the unstrained bulk crystals in HSE06, plus any spin–orbit shift, lined up by the atoms' potentials in each slab's middle, and followed to the interface along any field there. The spin–orbit shifts of GaGeTe and PbBrF are HSE06's own, on that build. They're how far the whole zone's edges move, against the mean potential, when the coupling is turned on.", "check_against_measurements": {"summary": "The valence offsets were compared with published measurements on 103 pairs, whatever face was measured, and the conduction offsets on 40, many of them derived from measured gaps. They were 0.91 and 0.93 eV off (root mean square). Half of the valence offsets were within 0.38 eV, but 19 missed by over 1 eV, and the worst by 3.9 eV. Sorted afterwards, those with a face that is said to be made neutral by a partly filled plane, or with a warning of a field, did no better than predicting no change, and those with a gap of over 6 eV were about 1.2 eV off. The work and the dipole are unchecked. About a fifth of the library was added after this comparison: most of its magnets, ordered alloys and semimetals, every crystal of over 24 atoms, and those with Pr, Nd or a noble gas.", "properties": {"valence offset": {"bar": "missed, with a mean error in a change of 0.92 eV, against a bar of 0.35 and 1.76 for predicting no change", "least_change_taken_as_resolved": "0.95 eV"}, "conduction offset": {"bar": "missed, with a mean error in a change of 0.70 eV, against a bar of 0.35 and 1.42 for predicting no change", "least_change_taken_as_resolved": "0.95 eV"}}}, "known_limit": "Our DFT code often warns that a k-mesh, which is shifted off Γ, lacks the crystal's symmetry. For 107 bulk crystals with that warning, the HSE06 gaps were within 0.1 eV of VASP's. Its effect on the slabs is untested.", "warnings": ["Nothing tests how far the two crystals would react in time, or whether this interface could be grown. Other faces, endings or oxygen contents can give very different values."], "caution": "Some of these results are doubtful; see the notes after them.", "substrate": {"formula": "GaGeTe", "space_group": "R-3m", "lattice_lengths_A": [4.054, 4.054, 35.182], "face": "(0001)", "cells_in_the_ending": 1, "outer_planes_before_relaxing": "Te, Ga at 1.3 Å", "on_the_relaxed_bare_face": "each element's outermost atom lies at a depth of 0.0 Å for Te, 1.3 Å for Ga and 3.7 Å for Ge", "hse06_gap_eV": 0.79, "r2scan_rvv10_gap_without_spin_orbit_coupling_eV": 0.51, "spin_orbit_coupling_included": true, "bare_ionisation_energy_eV": 4.61, "bare_electron_affinity_eV": 3.82}, "film": {"formula": "PbBrF", "space_group": "P4/nmm", "lattice_lengths_A": [4.174, 4.174, 7.55], "face": "(001)", "cells_in_the_ending": 1, "outer_planes_before_relaxing": "Br, Pb at 1.2 Å, F₂ at 2.6 Å", "on_the_relaxed_bare_face": "each element's outermost atom lies at a depth of 0.0 Å for Br, 1.3 Å for Pb and 2.7 Å for F", "note": "The lattice lengths are the unstrained crystal's, and the bare levels the strained film's.", "hse06_gap_eV": 3.18, "r2scan_rvv10_gap_without_spin_orbit_coupling_eV": 2.93, "spin_orbit_coupling_included": true, "bare_ionisation_energy_eV": 7.61, "bare_electron_affinity_eV": 4.43}, "fit": "5 cells of PbBrF(001) on 6 of GaGeTe(0001), with [100] along [1-210], in 85.4 Å² and 162 atoms; the film is strained by +0.9% and −2.9% in the plane and +1.8% along its normal", "values": {"valence_offset_eV": -2.93, "conduction_offset_eV": -0.53, "work_of_separation_J_per_m2": 0.18, "shortest_distance_across_A": 3.79, "interface_dipole_eV": 0.07, "alignment": "staggered (type II), with the lower conduction edge in PbBrF and the higher valence edge in GaGeTe"}, "standard_errors": {}, "definitions": {"valence_offset_eV": "The film's valence edge less the substrate's.", "conduction_offset_eV": "The film's conduction edge less the substrate's.", "work_of_separation_J_per_m2": "The energy to part the interface into two relaxed slabs, with the film still strained.", "shortest_distance_across_A": "The shortest distance between an atom of the substrate and one of the film.", "interface_dipole_eV": "How far joining raises the film's levels against the substrate's, from where a common vacuum level puts them."}, "search": ["the learned potential PET-MAD, with D3's dispersion, relaxed 32 placings, and has a work of separation of 0.18 J/m² for this one", "GaGeTe ends, before relaxing and in one cell of its face, in Te, Ga at 1.3 Å", "PbBrF ends, before relaxing and in one cell of its face, in Br, Pb at 1.2 Å, F₂ at 2.6 Å"], "other_endings": [], "bonding": "shortest distance across 3.79 Å (Br–Te, the film's atom first); contacts within 1.17 times their covalent radii and 0.7 Å of both atoms' shortest: none", "structure": {"cell_A": [[4.054, 0.0, 0.0], [0.0, 21.064, 0.0], [0.0, 0.0, 57.6]], "symbols": "Te Ga Ge Ge Ga Te Te Ga Ge Ge Ga Te Te Ga Ge Ge Ga Te Te Ga Ge Ge Ga Te Te Ga Ge Ge Ga Te Te Ga Ge Ge Ga Te Te Ga Ge Ge Ga Te Te Ga Ge Ge Ga Te Te Ga Ge Ge Ga Te Te Ga Ge Ge Ga Te Te Ga Ge Ge Ga Te Te Ga Ge Ge Ga Te Br Pb F F Pb Br Br Pb F F Pb Br Br Pb F F Pb Br Br Pb F F Pb Br Br Pb F F Pb Br Br Pb F F Pb Br Br Pb F F Pb Br Br Pb F F Pb Br Br Pb F F Pb Br Br Pb F F Pb Br Br Pb F F Pb Br Br Pb F F Pb Br Br Pb F F Pb Br Br Pb F F Pb Br Br Pb F F Pb Br", "substrate_atoms": 72, "positions_from_the_learned_potential_A": [[0.01, 0.0, 6.59], [2.03, 1.17, 7.85], [2.03, 1.17, 10.27], [0.0, 2.34, 11.09], [4.05, 2.34, 13.51], [2.03, 3.51, 14.77], [0.0, 2.34, 18.34], [2.03, 3.51, 19.6], [2.03, 3.51, 22.02], [2.03, 1.17, 22.82], [2.03, 1.16, 25.24], [0.01, 2.31, 26.49], [2.03, 3.51, 6.59], [0.01, 4.68, 7.85], [0.0, 4.68, 10.27], [2.03, 5.85, 11.09], [2.03, 5.85, 13.51], [4.05, 7.02, 14.77], [2.03, 5.85, 18.34], [-0.0, 7.02, 19.6], [4.05, 7.02, 22.02], [4.05, 4.68, 22.84], [4.05, 4.68, 25.28], [2.01, 5.84, 26.54], [0.01, 7.02, 6.59], [2.03, 8.19, 7.85], [2.03, 8.19, 10.27], [0.0, 9.36, 11.09], [4.05, 9.36, 13.51], [2.03, 10.53, 14.77], [0.0, 9.36, 18.34], [2.03, 10.53, 19.6], [2.03, 10.53, 22.02], [2.03, 8.19, 22.85], [2.03, 8.19, 25.29], [0.0, 9.38, 26.54], [2.03, 10.53, 6.59], [0.01, 11.71, 7.85], [0.0, 11.7, 10.27], [2.03, 12.87, 11.09], [2.03, 12.87, 13.51], [4.05, 14.04, 14.77], [2.03, 12.87, 18.34], [-0.0, 14.04, 19.6], [4.05, 14.04, 22.02], [4.05, 11.7, 22.84], [4.04, 11.72, 25.28], [2.01, 12.9, 26.53], [0.01, 14.05, 6.59], [2.03, 15.22, 7.85], [2.03, 15.21, 10.27], [-0.0, 16.38, 11.09], [4.05, 16.38, 13.51], [2.03, 17.55, 14.77], [-0.0, 16.38, 18.34], [2.03, 17.55, 19.6], [2.03, 17.55, 22.02], [2.03, 15.21, 22.82], [2.04, 15.22, 25.25], [0.01, 16.4, 26.47], [2.03, 17.56, 6.59], [0.01, 18.73, 7.85], [0.0, 18.72, 10.27], [2.03, 19.89, 11.09], [2.03, 19.89, 13.51], [4.05, 21.06, 14.77], [2.03, 19.89, 18.34], [-0.0, 0.0, 19.6], [4.05, 21.06, 22.02], [4.05, 18.73, 22.82], [4.04, 18.74, 25.24], [2.01, 19.89, 26.49], [1.4, 17.99, 51.01], [3.42, 15.88, 49.71], [3.42, 17.99, 48.23], [1.4, 15.89, 48.22], [1.39, 17.99, 46.74], [3.42, 15.88, 45.51], [1.39, 17.99, 43.21], [3.42, 15.89, 41.99], [3.42, 17.99, 40.52], [1.39, 15.88, 40.51], [1.39, 17.99, 39.04], [3.42, 15.88, 37.82], [1.39, 17.99, 35.52], [3.42, 15.87, 34.33], [3.42, 18.0, 32.84], [1.39, 15.88, 32.83], [1.38, 17.99, 31.39], [3.38, 15.86, 30.11], [1.4, 13.78, 51.01], [3.42, 11.66, 49.71], [3.42, 13.78, 48.23], [1.4, 11.67, 48.22], [1.39, 13.78, 46.74], [3.42, 11.67, 45.51], [1.39, 13.78, 43.21], [3.42, 11.67, 41.99], [3.42, 13.78, 40.52], [1.39, 11.67, 40.51], [1.39, 13.78, 39.04], [3.42, 11.67, 37.82], [1.39, 13.78, 35.52], [3.42, 11.66, 34.31], [3.42, 13.76, 32.84], [1.4, 11.65, 32.81], [1.39, 13.76, 31.36], [3.45, 11.66, 30.02], [1.4, 9.57, 51.01], [3.42, 7.45, 49.71], [3.42, 9.57, 48.23], [1.4, 7.46, 48.22], [1.39, 9.57, 46.74], [3.42, 7.46, 45.51], [1.39, 9.57, 43.21], [3.42, 7.46, 41.99], [3.42, 9.57, 40.52], [1.39, 7.46, 40.51], [1.39, 9.57, 39.04], [3.42, 7.46, 37.82], [1.39, 9.57, 35.52], [3.42, 7.47, 34.3], [3.43, 9.57, 32.81], [1.4, 7.48, 32.8], [1.38, 9.56, 31.33], [3.43, 7.45, 30.01], [1.4, 5.35, 51.01], [3.42, 3.24, 49.71], [3.42, 5.35, 48.23], [1.4, 3.25, 48.22], [1.39, 5.36, 46.74], [3.42, 3.25, 45.51], [1.39, 5.35, 43.21], [3.42, 3.25, 41.99], [3.42, 5.35, 40.52], [1.39, 3.25, 40.51], [1.39, 5.35, 39.04], [3.42, 3.25, 37.82], [1.39, 5.35, 35.52], [3.42, 3.27, 34.32], [3.42, 5.36, 32.83], [1.39, 3.26, 32.82], [1.39, 5.35, 31.34], [3.4, 3.29, 30.07], [1.4, 1.14, 51.01], [3.42, 20.09, 49.71], [3.42, 1.14, 48.23], [1.4, 20.1, 48.22], [1.39, 1.14, 46.74], [3.42, 20.1, 45.51], [1.39, 1.14, 43.21], [3.42, 20.1, 41.99], [3.42, 1.14, 40.52], [1.39, 20.1, 40.51], [1.39, 1.14, 39.04], [3.42, 20.1, 37.82], [1.39, 1.14, 35.52], [3.42, 20.11, 34.34], [3.43, 1.14, 32.83], [1.4, 20.11, 32.82], [1.39, 1.13, 31.38], [3.47, 20.11, 30.05]], "relaxed_positions_A": [[0.01, 0.0, 6.59], [2.03, 1.17, 7.85], [2.03, 1.17, 10.27], [0.0, 2.34, 11.09], [4.05, 2.34, 13.51], [2.03, 3.51, 14.77], [0.0, 2.34, 18.34], [2.03, 3.51, 19.6], [2.03, 3.51, 22.02], [2.03, 1.17, 22.81], [2.04, 1.17, 25.22], [0.02, 2.32, 26.48], [2.03, 3.51, 6.59], [0.01, 4.68, 7.85], [0.0, 4.68, 10.27], [2.03, 5.85, 11.09], [2.03, 5.85, 13.51], [4.05, 7.02, 14.77], [2.03, 5.85, 18.34], [0.0, 7.02, 19.6], [4.05, 7.02, 22.02], [4.05, 4.68, 22.83], [4.05, 4.68, 25.26], [2.02, 5.84, 26.54], [0.01, 7.02, 6.59], [2.03, 8.19, 7.85], [2.03, 8.19, 10.27], [0.0, 9.36, 11.09], [4.05, 9.36, 13.51], [2.03, 10.53, 14.77], [0.0, 9.36, 18.34], [2.03, 10.53, 19.6], [2.03, 10.53, 22.02], [2.03, 8.19, 22.83], [2.03, 8.2, 25.27], [0.01, 9.38, 26.53], [2.03, 10.53, 6.59], [0.01, 11.71, 7.85], [0.0, 11.7, 10.27], [2.03, 12.87, 11.09], [2.03, 12.87, 13.51], [4.05, 14.04, 14.77], [2.03, 12.87, 18.34], [0.0, 14.04, 19.6], [4.05, 14.04, 22.02], [4.05, 11.71, 22.83], [4.04, 11.72, 25.26], [2.01, 12.9, 26.52], [0.01, 14.05, 6.59], [2.03, 15.22, 7.85], [2.03, 15.21, 10.27], [0.0, 16.38, 11.09], [4.05, 16.38, 13.51], [2.03, 17.55, 14.77], [0.0, 16.38, 18.34], [2.03, 17.55, 19.6], [2.03, 17.55, 22.02], [2.03, 15.21, 22.81], [2.04, 15.23, 25.23], [0.02, 16.41, 26.47], [2.03, 17.56, 6.59], [0.01, 18.73, 7.85], [0.0, 18.72, 10.27], [2.03, 19.89, 11.09], [2.03, 19.89, 13.51], [4.05, 21.06, 14.77], [2.03, 19.89, 18.34], [0.0, 0.0, 19.6], [4.05, 21.06, 22.02], [4.05, 18.73, 22.8], [4.04, 18.74, 25.22], [2.01, 19.89, 26.48], [1.4, 17.99, 51.0], [3.42, 15.88, 49.7], [3.42, 17.99, 48.22], [1.4, 15.89, 48.21], [1.4, 17.99, 46.74], [3.42, 15.89, 45.5], [1.39, 17.99, 43.2], [3.42, 15.89, 41.98], [3.42, 17.99, 40.52], [1.39, 15.88, 40.5], [1.39, 17.99, 39.03], [3.42, 15.89, 37.82], [1.39, 17.99, 35.52], [3.42, 15.87, 34.29], [3.42, 18.0, 32.84], [1.39, 15.88, 32.83], [1.39, 18.0, 31.39], [3.39, 15.86, 30.15], [1.4, 13.78, 51.0], [3.42, 11.66, 49.7], [3.42, 13.78, 48.22], [1.4, 11.67, 48.21], [1.4, 13.78, 46.74], [3.42, 11.67, 45.5], [1.39, 13.78, 43.2], [3.42, 11.67, 41.98], [3.42, 13.78, 40.52], [1.39, 11.67, 40.5], [1.39, 13.78, 39.03], [3.42, 11.67, 37.82], [1.39, 13.78, 35.52], [3.42, 11.66, 34.29], [3.42, 13.76, 32.84], [1.4, 11.66, 32.81], [1.39, 13.76, 31.36], [3.44, 11.66, 30.06], [1.4, 9.57, 51.0], [3.42, 7.45, 49.7], [3.42, 9.57, 48.22], [1.4, 7.46, 48.21], [1.4, 9.57, 46.74], [3.42, 7.46, 45.5], [1.39, 9.57, 43.2], [3.42, 7.46, 41.98], [3.42, 9.57, 40.52], [1.39, 7.46, 40.5], [1.39, 9.57, 39.03], [3.42, 7.46, 37.82], [1.39, 9.57, 35.52], [3.42, 7.46, 34.28], [3.43, 9.56, 32.82], [1.39, 7.47, 32.81], [1.39, 9.56, 31.33], [3.43, 7.45, 30.06], [1.4, 5.36, 51.0], [3.42, 3.24, 49.7], [3.42, 5.35, 48.22], [1.4, 3.25, 48.21], [1.4, 5.36, 46.74], [3.42, 3.25, 45.5], [1.39, 5.35, 43.2], [3.42, 3.25, 41.98], [3.42, 5.35, 40.52], [1.39, 3.25, 40.5], [1.39, 5.35, 39.03], [3.42, 3.25, 37.82], [1.39, 5.35, 35.52], [3.42, 3.26, 34.29], [3.42, 5.36, 32.84], [1.39, 3.25, 32.82], [1.4, 5.36, 31.35], [3.4, 3.29, 30.12], [1.4, 1.14, 51.0], [3.42, 20.09, 49.7], [3.42, 1.14, 48.22], [1.4, 20.1, 48.21], [1.4, 1.14, 46.74], [3.42, 20.1, 45.5], [1.39, 1.14, 43.2], [3.42, 20.1, 41.98], [3.42, 1.14, 40.52], [1.39, 20.1, 40.5], [1.39, 1.14, 39.03], [3.42, 20.1, 37.82], [1.39, 1.14, 35.52], [3.42, 20.1, 34.31], [3.42, 1.14, 32.83], [1.4, 20.11, 32.83], [1.39, 1.14, 31.38], [3.46, 20.11, 30.1]], "largest_force_eV_per_A": 0.047}, "notes_on_the_results": {"warnings": ["The comparison with measurements had no search of the whole zone, and took every spin–orbit shift from r²SCAN, so it doesn't test how the edges of GaGeTe and PbBrF are found here."]}, "run_times": ["structure search with the learned potential PET-MAD and D3 (162 atoms): 294 s on 16 vCPUs (AMD EPYC).", "r²SCAN+rVV10 potentials and edges of a bulk crystal in our DFT code, 2 runs (6 atoms): 5 to 6 s each on 16 vCPUs (AMD EPYC).", "HSE06 band edges of a bulk crystal in our DFT code, 2 runs (6 atoms): 7 to 15 s each on 16 vCPUs (AMD EPYC).", "r²SCAN+rVV10 relaxation of a slab in our DFT code, 3 runs (72 to 162 atoms): 111 to 613 s each on 16 vCPUs (AMD EPYC, Intel Xeon).", "r²SCAN+rVV10 single point of a slab in our DFT code (162 atoms): 200 s on 60 vCPUs (Intel Xeon).", "r²SCAN+rVV10 single point of a slab in our DFT code, 2 runs (72 to 90 atoms): 90 to 140 s each on 16 vCPUs (Intel Xeon).", "HSE06 band edges of GaGeTe, at listed points and over the zone, in our DFT code (6 atoms): 14 s on 16 vCPUs (AMD EPYC).", "HSE06 band edges of GaGeTe over the zone, without and with spin–orbit coupling, each started from r²SCAN, in our DFT code (6 atoms): 75 s on 16 vCPUs (Intel Xeon).", "HSE06 band edges of PbBrF, at listed points and over the zone, in our DFT code (6 atoms): 11 s on 16 vCPUs (AMD EPYC).", "HSE06 band edges of PbBrF over the zone, without and with spin–orbit coupling, each started from r²SCAN, in our DFT code (6 atoms): 114 s on 16 vCPUs (Intel Xeon)."]}